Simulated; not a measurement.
{"material": "Pm-3m RuAl(100) on P4/nmm LaCuOS(001)", "family": "metals on semiconductors and insulators", "design": {"substrate": "LaCuOS", "film": "RuAl", "fit": 1}, "method": "One abrupt interface between two stoichiometric slabs in vacuum, at 0 K, with the film strained to the substrate. Indices are on the axes of each space group's standard setting. Each crystal was relaxed beforehand in r²SCAN+rVV10 in VASP. The learned potential PET-MAD ranked its faces and endings, and with D3 chose the arrangement, and but for magnetic metals and some other magnets set the film's thinning and inner displacements and each slab's far face, which DFT holds as they are. r²SCAN+rVV10 in our DFT code (PAW, 480 eV, dipole correction) relaxed up to 6 Å on each side of the interface, and the same atoms of each slab alone, for up to three pairs of endings. The values are those of the pair with the highest work of separation less the cost of its two cuts, which is the potential's less what the bare slabs gain in DFT. Band edges are those of the unstrained bulk crystals in HSE06, plus any spin–orbit shift from r²SCAN in VASP, lined up by the atoms' potentials in each slab's middle, and followed to the interface along any field there.", "check_against_measurements": {"summary": "The barriers were compared with published measurements on 249 pairs, whatever face was measured and with a pair's two barriers related by its measured gap, and were 0.45 eV off for electrons and 0.53 for holes (root mean square), with the largest misses on wide gaps. Their differences between two substrates under one metal beat predicting none, though for electrons only narrowly without the gaps of over 5 eV, but those between two metals on one substrate didn't: they were 0.44 eV off against 0.38, though 70% of those measured at 0.2 eV or more had the right sign. The works were compared with those of 62 pairs, mostly from liquid drops on ceramics or glass and then raised by 28% (the median by which the solid metals' calculated surface energies exceed their liquids' measured surface tensions), and were 0.76 J/m² too high on average, most of all on nitrides, SiC and diamond, and their differences were worse than predicting none (1.04 against 0.54 J/m²). The dipole is unchecked. Where two metals' barriers were calculated to differ by 0.65 eV or more, the measured difference was typically a third of that, so a ranking of metals is the calculation's, and may not hold in real contacts. The 25 electron barriers that were calculated at 0.6 eV or less, with 1.5 eV or more for holes, were 0.5 eV too low on average. About a fifth of the library was added after this comparison: most of its magnets, ordered alloys and semimetals, every crystal of over 24 atoms, and those with Pr, Nd or a noble gas. Eleven electron barriers with those metals, seven of them Cr's, were then 0.77 eV off, or 0.43 without Cr on BN, which was 2.2 eV too low. Three more were stopped unfinished.", "properties": {"electron barrier": {"bar": "missed, with an error in a change of substrate of 0.63 eV, against a bar of 0.40 and 1.31 for predicting no change", "least_change_taken_as_resolved": "0.65 eV"}, "hole barrier": {"bar": "missed, with an error in a change of substrate of 0.80 eV, against a bar of 0.40 and 1.71 for predicting no change", "least_change_taken_as_resolved": "0.8 eV"}}, "failed": {"a barrier's change between two metals on one substrate": "an error of 0.44 eV, against a bar of 0.40 and 0.38 for predicting no change", "work of separation": "an error in a change of 1.04 J/m², against a bar of 0.45 and 0.54 for predicting no change"}}, "known_limit": "Against measurements of liquid metals on crystals with a gap, this method's works of separation did worse than predicting no change. They are those of ideal, clean faces, and can be many times the measured ones, above all on diamond, SiC and nitrides.", "warnings": ["Nothing tests how far the two crystals would react in time, or whether this interface could be grown. Other faces, endings or oxygen contents can give very different values."], "caution": "Some of these results are doubtful; see the notes after them.", "substrate": {"formula": "LaCuOS", "space_group": "P4/nmm", "lattice_lengths_A": [3.965, 3.965, 8.464], "face": "(001)", "cells_in_the_ending": 1, "outer_planes_before_relaxing": "Cu, S at 1.3 Å, La at 3.0 Å (the cut goes through a plane of Cu₂, and leaves it partly filled, with Cu)", "on_the_relaxed_bare_face": "each element's outermost atom lies at a depth of 0.0 Å for Cu, 0.1 Å for S, 2.5 Å for La and 3.8 Å for O", "hse06_gap_eV": 2.86, "r2scan_rvv10_gap_without_spin_orbit_coupling_eV": 1.91, "spin_orbit_coupling_included": true, "bare_ionisation_energy_eV": 5.71, "bare_electron_affinity_eV": 2.86}, "film": {"formula": "RuAl", "space_group": "Pm-3m", "lattice_lengths_A": [2.979, 2.979, 2.979], "face": "(100)", "cells_in_the_ending": 1, "outer_planes_before_relaxing": "Ru, Al at 1.5 Å, Ru at 3.0 Å", "on_the_relaxed_bare_face": "each element's outermost atom lies at a depth of 0.0 Å for Ru and 1.4 Å for Al", "note": "The lattice lengths are the unstrained crystal's, and the bare levels the strained film's.", "bare_work_function_eV": 4.39}, "fit": "9 cells of RuAl(100) on 5 of LaCuOS(001), with [001] along [120], in 78.6 Å² and 192 atoms; the film is strained by −0.8% and −0.8% in the plane and +0.9% along its normal", "values": {"electron_barrier_eV": 1.43, "hole_barrier_eV": 1.42, "work_of_separation_J_per_m2": 2.89, "shortest_distance_across_A": 2.35, "interface_dipole_eV": 0.1}, "standard_errors": {}, "definitions": {"electron_barrier_eV": "The substrate's conduction edge less the Fermi level.", "hole_barrier_eV": "The Fermi level less the substrate's valence edge.", "work_of_separation_J_per_m2": "The energy to part the interface into two relaxed slabs, with the film still strained.", "shortest_distance_across_A": "The shortest distance between an atom of the substrate and one of the film.", "interface_dipole_eV": "How far joining raises the film's levels against the substrate's, from where a common vacuum level puts them."}, "search": ["the learned potential PET-MAD, with D3's dispersion, relaxed 32 placings of 2 pairs of endings, and has a work of separation of 3.07 J/m² for this one", "LaCuOS ends, before relaxing and in one cell of its face, in Cu, S at 1.3 Å, La at 3.0 Å (the cut goes through a plane of Cu₂, and leaves it partly filled, with Cu)", "RuAl ends, before relaxing and in one cell of its face, in Ru, Al at 1.5 Å, Ru at 3.0 Å"], "other_endings": ["in the same DFT with RuAl ending in Al, Ru at 1.5 Å, Al at 3.0 Å, which ranks 1.14 J/m² behind: electron barrier 1.49 eV, hole barrier 1.36 eV, dipole −1.19 eV and work of separation 1.82 J/m², with a bare work function of 3.15 eV for RuAl and Al–Cu nearest across (its joined cell's furthest atom, of Cu, moved 2.19 Å; less sure, for a rearranged joined cell, a rearranged bare slab and the start of a reaction or of mixing)"], "bonding": "shortest distance across 2.35 Å (Ru–S, the film's atom first); contacts within 1.17 times their covalent radii and 0.7 Å of both atoms' shortest: Ru–S 11.5 per nm² at 2.35–2.68 Å, Ru–Cu 25.4 per nm² at 2.36–2.69 Å, Al–Cu 5.1 per nm² at 2.62–2.92 Å", "structure": {"cell_A": [[3.965, 7.929, 0.0], [-7.929, 3.965, 0.0], [0.0, 0.0, 50.4]], "symbols": "Cu S La O O La S Cu Cu S La O O La S Cu Cu S La O O La S Cu Cu S La O O La S Cu Cu S La O O La S Cu Cu S La O O La S Cu Cu S La O O La S Cu Cu S La O O La S Cu Cu S La O O La S Cu Cu S La O O La S Cu Cu S La O O La S Cu Cu S La O O La S Cu Cu S La O O La S Cu Cu S La O O La S Cu Cu S La O O La S Cu Al Ru Al Ru Al Ru Al Ru Al Ru Al Ru Al Ru Al Ru Al Ru Al Ru Al Ru Al Ru Al Ru Al Ru Al Ru Al Ru Al Ru Al Ru Al Ru Al Ru Al Ru Al Ru Al Ru Al Ru Al Ru Al Ru Al Ru Al Ru Al Ru Al Ru Al Ru Al Ru Al Ru Al Ru Al Ru Al Ru", "substrate_atoms": 120, "positions_from_the_learned_potential_A": [[-3.97, 3.95, 7.13], [-3.96, 5.94, 7.92], [-1.98, 3.97, 9.67], [-3.96, 3.96, 10.91], [-1.98, 5.95, 10.92], [-3.96, 5.95, 12.19], [-1.98, 3.96, 13.78], [-3.96, 3.96, 15.13], [-1.98, 5.95, 15.13], [-3.96, 5.95, 16.47], [-1.98, 3.96, 18.09], [-3.96, 3.96, 19.36], [-1.98, 5.95, 19.36], [-3.96, 5.95, 20.62], [-1.98, 3.96, 22.24], [-3.96, 3.96, 23.59], [-1.98, 5.95, 23.59], [-3.96, 5.95, 24.94], [-2.0, 3.97, 26.53], [-3.97, 3.96, 27.78], [-2.01, 5.96, 27.79], [-4.0, 5.93, 29.05], [-2.09, 4.13, 30.6], [-2.47, 6.25, 31.57], [-3.97, 7.92, 7.13], [-3.96, 9.9, 7.92], [-1.98, 7.93, 9.67], [-3.96, 7.93, 10.91], [-1.98, 9.91, 10.92], [-3.96, 9.91, 12.19], [-1.98, 7.93, 13.78], [-3.96, 7.93, 15.13], [-1.98, 9.91, 15.13], [-3.96, 9.91, 16.47], [-1.98, 7.93, 18.09], [-3.96, 7.93, 19.36], [-1.98, 9.91, 19.36], [-3.96, 9.91, 20.62], [-1.98, 7.93, 22.24], [-3.96, 7.93, 23.59], [-1.98, 9.91, 23.59], [-3.96, 9.91, 24.94], [-1.98, 7.93, 26.52], [-3.98, 7.92, 27.8], [-1.97, 9.88, 27.8], [-3.96, 9.85, 29.05], [-1.81, 8.16, 30.87], [-3.48, 10.64, 31.79], [3.96, 7.92, 7.13], [0.0, 1.97, 7.92], [-5.94, 3.97, 9.67], [-7.93, 3.96, 10.91], [-5.95, 5.95, 10.92], [0.0, 1.98, 12.19], [-5.95, 3.96, 13.78], [0.0, 0.0, 15.13], [-5.95, 5.95, 15.13], [0.0, 1.98, 16.47], [-5.95, 3.96, 18.09], [0.0, 0.0, 19.36], [-5.95, 5.95, 19.36], [0.0, 1.98, 20.62], [-5.95, 3.96, 22.24], [0.0, 0.0, 23.59], [-5.95, 5.95, 23.59], [0.0, 1.98, 24.94], [-5.95, 3.93, 26.54], [-3.97, 11.88, 27.84], [-5.95, 5.96, 27.78], [0.03, 2.01, 29.0], [-5.79, 3.71, 30.52], [-6.57, 5.31, 31.69], [-0.01, 3.95, 7.13], [0.0, 5.94, 7.92], [-5.94, 7.93, 9.67], [0.0, 3.96, 10.91], [1.98, 5.95, 10.92], [0.0, 5.95, 12.19], [1.98, 3.96, 13.78], [0.0, 3.96, 15.13], [1.98, 5.95, 15.13], [0.0, 5.95, 16.47], [1.98, 3.96, 18.09], [0.0, 3.96, 19.36], [1.98, 5.95, 19.36], [0.0, 5.95, 20.62], [1.98, 3.96, 22.24], [0.0, 3.96, 23.59], [1.98, 5.95, 23.59], [0.0, 5.95, 24.94], [1.98, 3.98, 26.51], [0.01, 3.99, 27.78], [1.98, 5.96, 27.81], [-0.03, 5.98, 29.03], [1.97, 4.31, 31.02], [-0.04, 5.1, 31.73], [-0.01, 7.92, 7.13], [0.0, 9.9, 7.92], [1.98, 7.93, 9.67], [0.0, 7.93, 10.91], [-1.98, 1.98, 10.92], [-3.96, 1.98, 12.19], [1.98, 7.93, 13.78], [0.0, 7.93, 15.13], [-1.98, 1.98, 15.13], [-3.96, 1.98, 16.47], [1.98, 7.93, 18.09], [0.0, 7.93, 19.36], [-1.98, 1.98, 19.36], [-3.96, 1.98, 20.62], [1.98, 7.93, 22.24], [0.0, 7.93, 23.59], [-1.98, 1.98, 23.59], [-3.96, 1.98, 24.94], [1.99, 7.93, 26.53], [0.02, 7.95, 27.81], [-1.97, 1.98, 27.83], [-3.94, 1.99, 29.12], [1.52, 8.01, 31.7], [-0.91, 2.59, 31.7], [-3.73, 3.91, 43.27], [-5.72, 3.25, 41.98], [-3.73, 3.91, 40.43], [-5.72, 3.25, 38.97], [-3.73, 3.91, 37.49], [-5.72, 3.24, 35.98], [-3.73, 3.96, 34.72], [-5.27, 3.29, 32.92], [-2.41, 6.56, 43.27], [-4.4, 5.89, 41.98], [-2.41, 6.55, 40.43], [-4.4, 5.89, 38.97], [-2.41, 6.56, 37.48], [-4.41, 5.93, 36.02], [-2.41, 6.54, 34.51], [-4.45, 5.84, 33.1], [-1.09, 9.2, 43.27], [-3.07, 8.53, 41.98], [-1.09, 9.2, 40.43], [-3.07, 8.53, 38.97], [-1.09, 9.19, 37.48], [-3.07, 8.54, 35.99], [-1.13, 9.16, 34.52], [-2.97, 8.45, 32.93], [-1.09, 2.59, 43.27], [-3.07, 1.93, 41.98], [-1.09, 2.59, 40.43], [-3.07, 1.93, 38.97], [-1.08, 2.58, 37.47], [-3.07, 1.91, 35.99], [-1.05, 2.59, 34.53], [-3.15, 1.97, 33.0], [0.23, 5.23, 43.27], [-1.75, 4.57, 41.98], [0.23, 5.23, 40.43], [-1.75, 4.57, 38.97], [0.25, 5.24, 37.48], [-1.73, 4.57, 36.01], [0.18, 5.27, 34.41], [-1.99, 4.43, 33.09], [1.55, 7.88, 43.27], [-0.43, 7.21, 41.98], [1.55, 7.87, 40.43], [-0.43, 7.21, 38.97], [1.55, 7.86, 37.48], [-0.44, 7.2, 35.97], [1.48, 7.86, 34.56], [-0.42, 7.37, 32.81], [-6.38, 5.23, 43.27], [-0.43, 0.6, 41.98], [-6.38, 5.23, 40.43], [-0.43, 0.61, 38.97], [-6.39, 5.23, 37.47], [-0.43, 0.58, 35.97], [-6.41, 5.18, 34.53], [-0.62, 0.59, 33.06], [-5.06, 7.88, 43.27], [0.89, 3.25, 41.98], [-5.06, 7.87, 40.43], [0.89, 3.25, 38.97], [-5.06, 7.9, 37.49], [0.91, 3.27, 35.96], [-4.96, 7.93, 34.51], [1.13, 3.29, 33.05], [-3.73, 10.52, 43.27], [2.21, 5.89, 41.98], [-3.73, 10.52, 40.43], [2.21, 5.89, 38.97], [-3.75, 10.51, 37.47], [2.21, 5.9, 35.94], [-3.67, 10.48, 34.41], [2.21, 5.94, 32.78]], "relaxed_positions_A": [[-3.97, 3.95, 7.13], [-3.96, 5.94, 7.92], [-1.98, 3.97, 9.67], [-3.96, 3.96, 10.91], [-1.98, 5.95, 10.92], [-3.96, 5.95, 12.19], [-1.98, 3.96, 13.78], [-3.96, 3.96, 15.13], [-1.98, 5.95, 15.13], [-3.96, 5.95, 16.47], [-1.98, 3.96, 18.09], [-3.96, 3.96, 19.36], [-1.98, 5.95, 19.36], [-3.96, 5.95, 20.62], [-1.98, 3.96, 22.24], [-3.96, 3.96, 23.59], [-1.98, 5.95, 23.59], [-3.96, 5.95, 24.94], [-2.01, 3.95, 26.58], [-3.97, 3.96, 27.84], [-2.0, 5.94, 27.82], [-3.97, 5.95, 29.13], [-2.02, 4.0, 30.69], [-2.07, 6.14, 31.61], [-3.97, 7.92, 7.13], [-3.96, 9.9, 7.92], [-1.98, 7.93, 9.67], [-3.96, 7.93, 10.91], [-1.98, 9.91, 10.92], [-3.96, 9.91, 12.19], [-1.98, 7.93, 13.78], [-3.96, 7.93, 15.13], [-1.98, 9.91, 15.13], [-3.96, 9.91, 16.47], [-1.98, 7.93, 18.09], [-3.96, 7.93, 19.36], [-1.98, 9.91, 19.36], [-3.96, 9.91, 20.62], [-1.98, 7.93, 22.24], [-3.96, 7.93, 23.59], [-1.98, 9.91, 23.59], [-3.96, 9.91, 24.94], [-1.98, 7.93, 26.56], [-3.98, 7.91, 27.8], [-1.98, 9.9, 27.81], [-3.97, 9.86, 29.08], [-2.07, 8.1, 30.71], [-3.23, 10.38, 31.94], [3.96, 7.92, 7.13], [0.0, 1.97, 7.92], [-5.94, 3.97, 9.67], [-7.93, 3.96, 10.91], [-5.95, 5.95, 10.92], [0.0, 1.98, 12.19], [-5.95, 3.96, 13.78], [0.0, 0.0, 15.13], [-5.95, 5.95, 15.13], [0.0, 1.98, 16.47], [-5.95, 3.96, 18.09], [0.0, 0.0, 19.36], [-5.95, 5.95, 19.36], [0.0, 1.98, 20.62], [-5.95, 3.96, 22.24], [0.0, 0.0, 23.59], [-5.95, 5.95, 23.59], [0.0, 1.98, 24.94], [-5.95, 3.95, 26.58], [-3.98, 11.89, 27.86], [-5.94, 5.96, 27.84], [0.04, 2.01, 29.07], [-5.82, 3.73, 30.64], [-6.26, 5.46, 31.81], [-0.01, 3.95, 7.13], [0.0, 5.94, 7.92], [-5.94, 7.93, 9.67], [0.0, 3.96, 10.91], [1.98, 5.95, 10.92], [0.0, 5.95, 12.19], [1.98, 3.96, 13.78], [0.0, 3.96, 15.13], [1.98, 5.95, 15.13], [0.0, 5.95, 16.47], [1.98, 3.96, 18.09], [0.0, 3.96, 19.36], [1.98, 5.95, 19.36], [0.0, 5.95, 20.62], [1.98, 3.96, 22.24], [0.0, 3.96, 23.59], [1.98, 5.95, 23.59], [0.0, 5.95, 24.94], [1.98, 3.97, 26.53], [0.0, 3.97, 27.8], [1.97, 5.95, 27.83], [-0.03, 5.94, 29.08], [2.02, 4.34, 31.01], [0.15, 5.09, 31.98], [-0.01, 7.92, 7.13], [0.0, 9.9, 7.92], [1.98, 7.93, 9.67], [0.0, 7.93, 10.91], [-1.98, 1.98, 10.92], [-3.96, 1.98, 12.19], [1.98, 7.93, 13.78], [0.0, 7.93, 15.13], [-1.98, 1.98, 15.13], [-3.96, 1.98, 16.47], [1.98, 7.93, 18.09], [0.0, 7.93, 19.36], [-1.98, 1.98, 19.36], [-3.96, 1.98, 20.62], [1.98, 7.93, 22.24], [0.0, 7.93, 23.59], [-1.98, 1.98, 23.59], [-3.96, 1.98, 24.94], [1.98, 7.94, 26.58], [0.01, 7.94, 27.87], [-1.98, 1.97, 27.89], [-3.98, 1.99, 29.17], [1.71, 7.97, 31.93], [-0.67, 2.66, 31.93], [-3.48, 3.89, 43.48], [-5.46, 3.23, 42.19], [-3.48, 3.89, 40.63], [-5.46, 3.23, 39.17], [-3.48, 3.87, 37.69], [-5.51, 3.22, 36.19], [-3.53, 3.86, 34.93], [-5.19, 3.42, 33.14], [-2.16, 6.53, 43.48], [-4.14, 5.87, 42.19], [-2.16, 6.53, 40.63], [-4.14, 5.87, 39.17], [-2.15, 6.53, 37.68], [-4.16, 5.89, 36.22], [-2.11, 6.51, 34.82], [-4.1, 5.82, 33.35], [-0.84, 9.18, 43.48], [-2.82, 8.51, 42.19], [-0.84, 9.17, 40.63], [-2.82, 8.51, 39.17], [-0.83, 9.18, 37.69], [-2.8, 8.53, 36.18], [-0.88, 9.22, 34.68], [-2.77, 8.19, 33.1], [-0.84, 2.57, 43.48], [-2.82, 1.9, 42.19], [-0.84, 2.57, 40.63], [-2.82, 1.91, 39.17], [-0.81, 2.54, 37.68], [-2.8, 1.87, 36.19], [-0.78, 2.53, 34.67], [-2.87, 1.97, 33.21], [0.48, 5.21, 43.48], [-1.5, 4.55, 42.19], [0.48, 5.21, 40.63], [-1.5, 4.55, 39.17], [0.5, 5.22, 37.68], [-1.47, 4.52, 36.2], [0.42, 5.29, 34.61], [-1.82, 4.44, 33.32], [1.81, 7.85, 43.48], [-0.18, 7.19, 42.19], [1.81, 7.85, 40.63], [-0.18, 7.19, 39.17], [1.82, 7.84, 37.69], [-0.17, 7.21, 36.18], [1.76, 7.84, 34.68], [-0.24, 7.37, 33.1], [-6.12, 5.21, 43.48], [-0.18, 0.58, 42.19], [-6.12, 5.21, 40.63], [-0.18, 0.58, 39.17], [-6.16, 5.22, 37.67], [-0.19, 0.54, 36.14], [-6.17, 5.18, 34.71], [-0.28, 0.5, 33.15], [-4.8, 7.85, 43.48], [1.14, 3.23, 42.19], [-4.8, 7.85, 40.63], [1.14, 3.23, 39.17], [-4.81, 7.89, 37.67], [1.15, 3.26, 36.14], [-4.71, 7.92, 34.74], [1.38, 3.32, 33.28], [-3.48, 10.5, 43.48], [2.47, 5.87, 42.19], [-3.48, 10.49, 40.63], [2.47, 5.87, 39.17], [-3.51, 10.49, 37.69], [2.46, 5.9, 36.13], [-3.43, 10.42, 34.55], [2.44, 5.89, 33.01]], "largest_force_eV_per_A": 0.077}, "notes_on_the_results": {"warnings": ["LaCuOS's bare levels, and so the dipole, are those of its partly filled plane, and may be far from a real surface's. So may the line-up, where the crystals hardly bond.", "The joined cell has rearranged, moving an atom of Cu in LaCuOS by 2.0 Å, and another search could end elsewhere.", "The crystals have begun to react or mix, and the values include that. These atoms have lost at least half of their shortest bonds to their own crystal, and are bonded to the other: 1 S of LaCuOS (from Cu to Ru).", "Alone, the slab of LaCuOS has rearranged, moving an atom of Cu by 3.0 Å. Its bare levels are that slab's, and the work is measured against it."]}, "run_times": ["structure search with the learned potential PET-MAD and D3 (192 atoms): 277 s on 16 vCPUs (Intel Xeon).", "r²SCAN+rVV10 potentials and edges of a bulk crystal in our DFT code (8 atoms): 4 s on 16 vCPUs (AMD EPYC).", "HSE06 band edges of a bulk crystal in our DFT code (8 atoms): 9 s on 16 vCPUs (AMD EPYC).", "r²SCAN+rVV10 relaxation of a slab in our DFT code, 5 runs (72 to 192 atoms): 90 to 2,171 s each on 16 vCPUs (AMD EPYC, Intel Xeon).", "r²SCAN+rVV10 single point of a slab in our DFT code, 2 runs (192 atoms): 418 to 514 s each on 60 vCPUs (Intel Xeon).", "r²SCAN+rVV10 single point of a slab in our DFT code, 3 runs (72 to 120 atoms): 73 to 361 s each on 16 vCPUs (Intel Xeon)."]}